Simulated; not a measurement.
{"material": "A monolayer of NbOI₂, of NbOI₂'s type, at +2% strain along x (with y held), with 180° walls", "series": ["180° walls in a monolayer of NbOI₂: the strain along x (with y held) changes"], "method": "Plane-wave PAW DFT in VASP, with static nuclei and no spin or spin–orbit coupling, for a free-standing layer. The layer's type of structure is assumed, and it may never have been made in that form. Stripes of the two polarities, with two uncharged walls along the first lattice vector, are relaxed in r²SCAN+rVV10, PBEsol and LDA, each on its own uniform layer's lattice, at 500 eV and 7×1 k-points in the wider cell. The starts aren't shaken, so a wall may be at a minimum or at the top of its barrier to motion, and no reconstruction was searched for. The FFT grids are set by hand, so that compared runs share them, and VASP warns wherever one is under its accurate size.", "definitions": "The layer has metal–oxygen chains along x, which halogens bridge along y, in a rectangular cell of 8 atoms. Its polar shift is the metals' along x, from midway between their oxygens. The pairing is the difference between the long and short metal–metal distances along y. A wall's energy is half the stripes' over the uniform layer's in the same cell, per length, and is negative if stripes are preferred. It's a lone wall's only where the stripes reach nearly the whole uniform shift. Its width is twice the uniform shift over the steepest gradient between rows, and so can't be much under their spacing.", "known_errors": ["These walls weren't checked against measurements. Their energy follows the depth of the polar well, which differs widely between the methods."], "walls that start within a pair of chains, in a period of 2 cells": {"energy_of_a_wall_meV_per_A": {"r²SCAN+rVV10": 1.43, "PBEsol": 0.84, "LDA": 0.43}, "share_of_the_uniform_shift_that_the_stripes_reach": {"r²SCAN+rVV10": 0.99, "PBEsol": 0.98, "LDA": 0.97}, "r²SCAN+rVV10": {"distance_between_walls_A": 7.5, "polar_shift_of_each_row_A": [-0.179, 0.179, 0.179, -0.179], "polar_shift_with_no_walls_A": 0.182}}, "walls that start within a pair of chains, in a period of 4 cells": {"energy_of_a_wall_meV_per_A": {"r²SCAN+rVV10": 1.45, "PBEsol": 0.85, "LDA": 0.45}, "width_A": {"r²SCAN+rVV10": 3.2, "PBEsol": 3.2, "LDA": 3.2}, "share_of_the_uniform_shift_that_the_stripes_reach": {"r²SCAN+rVV10": 1.0, "PBEsol": 1.0, "LDA": 0.99}, "r²SCAN+rVV10": {"distance_between_walls_A": 15.0, "polar_shift_of_each_row_A": [-0.179, 0.179, 0.181, 0.181, 0.179, -0.179, -0.181, -0.181], "polar_shift_with_no_walls_A": 0.182}}, "walls that start between two pairs of chains, in a period of 2 cells": {"energy_of_a_wall_meV_per_A": {"r²SCAN+rVV10": 0.37, "PBEsol": 0.07, "LDA": -0.06}, "share_of_the_uniform_shift_that_the_stripes_reach": {"r²SCAN+rVV10": 0.99, "PBEsol": 0.99, "LDA": 0.99}, "r²SCAN+rVV10": {"distance_between_walls_A": 7.5, "polar_shift_of_each_row_A": [-0.18, -0.18, 0.18, 0.18], "polar_shift_with_no_walls_A": 0.182}}, "walls that start between two pairs of chains, in a period of 4 cells": {"energy_of_a_wall_meV_per_A": {"r²SCAN+rVV10": 0.39, "PBEsol": 0.09, "LDA": -0.04}, "width_A": {"r²SCAN+rVV10": 4.4, "PBEsol": 4.4, "LDA": 4.3}, "share_of_the_uniform_shift_that_the_stripes_reach": {"r²SCAN+rVV10": 1.0, "PBEsol": 1.0, "LDA": 0.99}, "r²SCAN+rVV10": {"distance_between_walls_A": 15.0, "polar_shift_of_each_row_A": [-0.181, -0.181, 0.181, 0.181, 0.181, 0.181, -0.181, -0.181], "polar_shift_with_no_walls_A": 0.182}}, "lower_wall_in_the_wider_stripes": {"r²SCAN+rVV10": "between two pairs of chains", "PBEsol": "between two pairs of chains", "LDA": "between two pairs of chains"}, "methods_agree_on_its_energy's_sign": "too small to tell in some", "r²SCAN+rVV10_structure_of_the_wider_stripes_with_walls_between_two_pairs_of_chains": {"cell_A": [[3.9717, 0.0, 0.0], [0.0, 30.0447, 0.0], [0.0, 0.0, 19.0]], "fractional_positions": {"Nb": "0.9589 0.9481 0.5000; 0.9594 0.0520 0.5000; 0.0661 0.1980 0.5000; 0.0666 0.3019 0.5000; 0.0666 0.4481 0.5000; 0.0661 0.5520 0.5000; 0.9594 0.6980 0.5000; 0.9589 0.8019 0.5000", "O": "0.5045 0.9472 0.5000; 0.5048 0.0528 0.5000; 0.5206 0.1972 0.5000; 0.5209 0.3028 0.5000; 0.5209 0.4472 0.5000; 0.5206 0.5528 0.5000; 0.5048 0.6972 0.5000; 0.5045 0.8028 0.5000", "I": "0.0072 0.0000 0.6206; 0.0072 0.0000 0.3794; 0.0127 0.1250 0.5986; 0.0127 0.1250 0.4014; 0.0183 0.2500 0.6206; 0.0183 0.2500 0.3794; 0.0104 0.3750 0.5986; 0.0104 0.3750 0.4014; 0.0183 0.5000 0.6206; 0.0183 0.5000 0.3794; 0.0127 0.6250 0.5986; 0.0127 0.6250 0.4014; 0.0072 0.7500 0.6206; 0.0072 0.7500 0.3794; 0.0150 0.8750 0.5986; 0.0150 0.8750 0.4014"}}, "run_times": ["r²SCAN+rVV10 relaxation in VASP, 6 runs (8 to 32 atoms): 525 to 2,306 s each on 32 vCPUs (AMD EPYC, Intel Xeon).", "r²SCAN+rVV10 relaxation in VASP, 7 runs (8 to 16 atoms): 365 to 1,483 s each on 16 vCPUs (AMD EPYC, Intel Xeon).", "PBEsol relaxation in VASP, 4 runs (8 atoms): 375 to 1,890 s each on 8 vCPUs (AMD EPYC, Intel Xeon).", "PBEsol relaxation in VASP, 4 runs (8 to 16 atoms): 391 to 984 s each on 16 vCPUs (AMD EPYC).", "PBEsol relaxation in VASP, 3 runs (32 atoms): 815 to 1,292 s each on 32 vCPUs (AMD EPYC).", "LDA relaxation in VASP, 4 runs (8 atoms): 470 to 2,030 s each on 8 vCPUs (AMD EPYC, Intel Xeon).", "LDA relaxation in VASP, 4 runs (8 to 16 atoms): 284 to 1,234 s each on 16 vCPUs (AMD EPYC).", "LDA relaxation in VASP, 3 runs (32 atoms): 555 to 1,129 s each on 32 vCPUs (AMD EPYC, Intel Xeon)."]}